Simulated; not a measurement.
{"material": "MgIn", "structure_type": "space group P4/mmm", "space_group": "P4/mmm (123)", "method": "Plane-wave PAW DFT, on a perfect, fully ordered crystal. r²SCAN, PBEsol and RPBE each relaxed it at 0 K within its space group, and searched its primitive cell for a lower electronic or magnetic state. Each keeps its own lattice. The main method is r²SCAN, whose lattice and moments any further method takes, with no such search. Spin–orbit coupling is left out unless it's named. The values are thermal means at 295 K over the interpolated bands' Fermi surface, of both spins. ρλ is the resistivity times the mean free path if every state has the same path, and at equal specularity and reflection a lower one usually means that walls and grain boundaries cost less. Its mean is that of the mean conductivity. The ballistic conductance is per area of the named plane. Sheets are counted in the double-zone scheme where the space group sticks bands together. These values have no lab check of their own.", "conventional_cell_by_method": {"r²SCAN": {"a_A": 3.2201, "c_A": 4.3762}, "PBEsol": {"a_A": 3.2166, "c_A": 4.343}, "RPBE": {"a_A": 3.321, "c_A": 4.4415}}, "primitive_cell_in_r²SCAN": {"vectors_A": [[3.2201, 0.0, 0.0], [0.0, 3.2201, 0.0], [0.0, 0.0, 4.3762]], "fractional_sites": [["Mg", 0.0, 0.0, 0.0], ["In", 0.5, 0.5, 0.5]]}, "by_method": {"r²SCAN": {"rho_lambda_1e-16_ohm_m2": {"along a": 7.77, "along c": 8.74, "mean": 8.07}, "ballistic_conductance_1e15_S_m2": {"(001)": 0.85, "(100)": 0.905, "(110)": 0.992, "(101)": 0.893, "(111)": 0.981, "mean over all planes": 0.93}, "area_of_both_spins_per_A2": 37.9, "mean_speed_1e5_m_s": 15.3, "states_per_eV_and_atom": 0.364}, "PBEsol": {"rho_lambda_1e-16_ohm_m2": {"along a": 7.43, "along c": 8.4, "mean": 7.73}, "ballistic_conductance_1e15_S_m2": {"(001)": 0.884, "(100)": 0.951, "(110)": 1.03, "(101)": 0.937, "(111)": 1.02, "mean over all planes": 0.97}, "area_of_both_spins_per_A2": 39.6, "mean_speed_1e5_m_s": 14.7, "states_per_eV_and_atom": 0.389}, "RPBE": {"rho_lambda_1e-16_ohm_m2": {"along a": 7.7, "along c": 8.74, "mean": 8.01}, "ballistic_conductance_1e15_S_m2": {"(001)": 0.846, "(100)": 0.921, "(110)": 0.995, "(101)": 0.913, "(111)": 0.98, "mean over all planes": 0.936}, "area_of_both_spins_per_A2": 38.1, "mean_speed_1e5_m_s": 14.2, "states_per_eV_and_atom": 0.421}, "r²SCAN with spin–orbit coupling": {"rho_lambda_1e-16_ohm_m2": {"along a": 7.92, "along c": 8.84, "mean": 8.21}, "ballistic_conductance_1e15_S_m2": {"(001)": 0.838, "(100)": 0.888, "(110)": 0.973, "(101)": 0.878, "(111)": 0.963, "mean over all planes": 0.914}, "area_of_both_spins_per_A2": 37.3, "mean_speed_1e5_m_s": 15.1, "states_per_eV_and_atom": 0.365}, "LAK": {"rho_lambda_1e-16_ohm_m2": {"along a": 7.87, "along c": 8.59, "mean": 8.1}, "ballistic_conductance_1e15_S_m2": {"(001)": 0.864, "(100)": 0.896, "(110)": 0.985, "(101)": 0.888, "(111)": 0.973, "mean over all planes": 0.926}, "area_of_both_spins_per_A2": 37.8, "mean_speed_1e5_m_s": 15.5, "states_per_eV_and_atom": 0.359}, "TASK": {"rho_lambda_1e-16_ohm_m2": {"along a": 8.86, "along c": 10.2, "mean": 9.26}, "ballistic_conductance_1e15_S_m2": {"(001)": 0.717, "(100)": 0.78, "(110)": 0.87, "(101)": 0.774, "(111)": 0.862, "mean over all planes": 0.81}, "area_of_both_spins_per_A2": 33.0, "mean_speed_1e5_m_s": 16.0, "states_per_eV_and_atom": 0.312}, "HSE06": {"rho_lambda_1e-16_ohm_m2": {"along a": 7.61, "along c": 8.68, "mean": 7.94}, "ballistic_conductance_1e15_S_m2": {"(001)": 0.861, "(100)": 0.926, "(110)": 1.01, "(101)": 0.908, "(111)": 0.996, "mean over all planes": 0.945}, "area_of_both_spins_per_A2": 38.5, "mean_speed_1e5_m_s": 16.4, "states_per_eV_and_atom": 0.343}}, "mean_rho_lambda": {"range_across_methods_as_percent_of_their_mean": 19.0, "over_copper's_in_the_same_functional": {"r²SCAN": 1.23, "PBEsol": 1.18, "RPBE": 1.16, "r²SCAN with spin–orbit coupling": 1.25, "LAK": 1.23, "TASK": 1.41, "HSE06": 1.21}}, "sheets_in_r²SCAN_at_0_K_with_at_least_1_percent_of_the_area": [{"copies": 1, "form": "open", "percent_of_the_area": 71.0, "mean_speed_1e5_m_s": 16.4}, {"copies": 1, "form": "open", "percent_of_the_area": 12.0, "mean_speed_1e5_m_s": 13.1}, {"copies": 2, "form": "closed, around electrons", "percent_of_the_area": 13.0, "mean_speed_1e5_m_s": 11.5}, {"copies": 4, "form": "closed, around holes", "percent_of_the_area": 3.7, "mean_speed_1e5_m_s": 13.8}], "percent_of_the_projected_states_within_0.1_eV_of_the_Fermi_level_in_r²SCAN": {"Mg s": 17, "Mg p": 7, "Mg d": 1, "In s": 13, "In p": 60, "In d": 1}, "run_times": ["r²SCAN relaxation of the crystal, with a search for lower electronic states, in the DFT code (2 atoms): 20 s on 32 vCPUs (AMD EPYC).", "PBEsol relaxation of the crystal, with a search for lower electronic states, in the DFT code (2 atoms): 17 s on 32 vCPUs (AMD EPYC).", "RPBE relaxation of the crystal, with a search for lower electronic states, in the DFT code (2 atoms): 42 s on 32 vCPUs (Intel Xeon).", "r²SCAN Fermi surface, in the DFT code (2 atoms): 42 s on 16 vCPUs (Intel Xeon).", "PBEsol Fermi surface, in the DFT code (2 atoms): 10 s on 16 vCPUs (Intel Xeon).", "RPBE Fermi surface, in the DFT code (2 atoms): 5 s on 16 vCPUs (AMD EPYC).", "r²SCAN with spin–orbit coupling Fermi surface, in the DFT code (2 atoms): 28 s on 16 vCPUs (Intel Xeon).", "LAK Fermi surface, in the DFT code (2 atoms): 18 s on 16 vCPUs (Intel Xeon).", "TASK Fermi surface, in the DFT code (2 atoms): 5 s on 16 vCPUs (AMD EPYC).", "HSE06 Fermi surface, in the DFT code (2 atoms): 19 s on 16 vCPUs (Intel Xeon Platinum 8488C)."]}